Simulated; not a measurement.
{"material": "amorphous Sr₅₂Si₃₆Y₁₂ oxide", "family": "silicate, aluminate and oxynitride glasses", "design": {"Al": 0, "Mg": 0, "Sr": 52, "La": 0, "Y": 12, "Sc": 0, "Ta": 0, "Ti": 0, "nitrogen": 0}, "nominal_atomic_percent": {"Sr": 21.49, "Si": 14.88, "Y": 4.96, "O": 58.68}, "method": "One small cell of this glass, which a learned potential quenched from the melt. r²SCAN in the DFT code relaxed the atoms without spin, in a cell whose volume the potential had set, and HSE06 was run on the result. A gap lies between a cell's highest filled and lowest empty levels at Γ, so tail and defect states count. The formation energy is from the elements' crystals and O₂ and N₂ molecules, with no correction. The quench is many orders of magnitude faster than any real melt's, and the glass has no hydrogen or pores, so a deposited film may be denser or lighter. This composition may crystallise or unmix when it is really melted.", "check_against_measurements": "None of these values has been checked against measurements.", "atoms_in_the_cell": {"O": 47, "Si": 12, "Sr": 17, "Y": 4}, "shows_crystalline_order": false, "formation_energy_ev_per_atom": -3.223, "r2scan_gap_ev": 3.966, "hse06_gap_ev": 4.98, "relaxation": {"converged": true, "steps": 11, "energy_change_ev": -0.148, "largest_force_left_ev_per_angstrom": 0.055}, "structure_from_the_learned_potential": {"cubic_cell_side_angstrom": 10.739, "positions_angstrom": {"O": [[2.897, 0.107, 6.419], [5.921, 7.876, 7.236], [1.018, 7.197, 8.682], [6.012, 1.761, 1.522], [8.563, 7.553, 9.546], [10.401, 7.358, 4.796], [2.192, 10.157, 9.973], [9.487, 5.091, 9.936], [4.8, 0.126, 3.279], [6.715, 7.843, 4.274], [9.098, 1.297, 6.644], [1.284, 2.227, 5.915], [0.108, 2.957, 10.04], [6.313, 9.646, 10.423], [7.479, 5.974, 0.618], [4.46, 5.74, 6.595], [7.381, 10.619, 2.773], [2.461, 7.526, 0.175], [3.454, 1.554, 0.832], [6.283, 0.023, 7.5], [9.393, 4.915, 5.894], [4.838, 7.26, 1.868], [9.917, 8.883, 1.996], [2.919, 5.447, 9.467], [4.268, 2.636, 4.79], [1.137, 5.741, 6.139], [0.551, 0.067, 7.446], [10.431, 0.212, 3.718], [4.792, 3.938, 0.743], [3.77, 8.05, 5.654], [9.753, 3.811, 1.648], [1.25, 5.118, 1.319], [3.527, 7.769, 8.303], [9.188, 9.3, 6.865], [5.292, 2.1, 9.685], [10.633, 0.42, 0.981], [2.301, 1.933, 8.371], [8.184, 2.848, 10.58], [7.129, 5.364, 8.719], [5.981, 4.659, 4.127], [6.312, 3.401, 6.415], [1.671, 9.733, 2.491], [6.689, 2.101, 4.003], [1.243, 2.886, 2.938], [9.071, 10.709, 9.002], [2.996, 5.882, 3.28], [0.07, 5.023, 3.718]], "Si": [[1.786, 1.152, 7.03], [0.105, 10.235, 2.321], [4.823, 2.327, 0.478], [5.753, 3.208, 4.912], [9.57, 3.632, 10.722], [0.5, 4.162, 2.346], [2.47, 7.02, 9.366], [10.548, 5.79, 5.195], [8.08, 6.021, 9.86], [4.421, 7.314, 6.974], [6.16, 0.899, 2.946], [9.628, 0.018, 7.443]], "Sr": [[4.203, 0.094, 8.704], [8.128, 0.534, 0.495], [4.889, 4.301, 8.586], [3.749, 9.484, 1.106], [1.012, 7.284, 2.673], [2.584, 4.258, 4.979], [2.527, 0.997, 3.901], [7.042, 4.102, 1.923], [7.392, 2.103, 8.155], [10.733, 8.883, 10.133], [5.37, 9.9, 5.494], [9.881, 2.395, 4.709], [1.341, 8.394, 6.532], [0.687, 4.681, 8.318], [7.207, 5.798, 6.28], [8.792, 9.165, 4.434], [7.063, 8.145, 1.544]], "Y": [[4.884, 6.706, 3.974], [3.43, 5.66, 1.121], [7.282, 9.117, 8.523], [1.539, 1.34, 10.491]]}}, "structure_relaxed_by_dft": {"cubic_cell_side_angstrom": 10.739, "positions_angstrom": {"O": [[2.908, 0.189, 6.442], [5.863, 7.909, 7.218], [1.038, 7.167, 8.738], [6.069, 1.77, 1.507], [8.582, 7.648, 9.729], [10.311, 7.251, 4.697], [2.167, 10.192, 10.006], [9.515, 5.119, 9.951], [4.831, 0.156, 3.294], [6.699, 7.91, 4.294], [9.024, 1.091, 6.51], [1.246, 2.237, 5.907], [0.023, 2.898, 10.003], [6.251, 9.638, 10.462], [7.494, 5.961, 0.664], [4.42, 5.755, 6.637], [7.44, 10.682, 2.782], [2.511, 7.525, 0.203], [3.567, 1.475, 0.731], [6.262, 10.734, 7.535], [9.205, 4.798, 5.57], [4.887, 7.25, 1.881], [9.917, 8.881, 2.015], [2.996, 5.465, 9.481], [4.236, 2.673, 4.815], [0.923, 5.643, 6.199], [0.546, 0.116, 7.51], [10.496, 0.179, 3.721], [4.819, 3.928, 0.746], [3.7, 8.041, 5.663], [9.761, 3.789, 1.634], [1.267, 5.089, 1.251], [3.514, 7.802, 8.33], [9.396, 9.16, 6.88], [5.387, 2.139, 9.649], [10.634, 0.39, 0.976], [2.269, 1.984, 8.386], [8.124, 2.907, 10.57], [7.189, 5.551, 8.723], [5.919, 4.712, 4.159], [6.3, 3.422, 6.429], [1.696, 9.708, 2.446], [6.668, 2.156, 4.008], [1.285, 2.775, 2.747], [8.988, 10.676, 8.943], [2.982, 5.906, 3.289], [0.231, 4.924, 3.697]], "Si": [[1.765, 1.194, 7.043], [0.131, 10.21, 2.314], [4.898, 2.328, 0.438], [5.721, 3.248, 4.925], [9.536, 3.644, 10.705], [0.545, 4.101, 2.278], [2.501, 7.021, 9.398], [10.454, 5.687, 5.113], [8.134, 6.092, 9.926], [4.368, 7.333, 6.985], [6.19, 0.934, 2.95], [9.645, 10.668, 7.425]], "Sr": [[4.166, 0.176, 8.736], [8.157, 0.575, 0.48], [5.029, 4.393, 8.651], [3.789, 9.492, 1.074], [0.973, 7.235, 2.6], [2.581, 4.33, 5.034], [2.544, 1.022, 3.902], [7.061, 4.115, 1.976], [7.406, 2.024, 8.073], [0.027, 8.931, 10.125], [5.289, 9.942, 5.552], [9.849, 2.335, 4.684], [1.161, 8.294, 6.543], [0.822, 4.61, 8.438], [7.188, 5.863, 6.252], [8.78, 9.21, 4.466], [7.115, 8.163, 1.579]], "Y": [[4.871, 6.774, 3.985], [3.477, 5.66, 1.171], [7.193, 9.092, 8.603], [1.557, 1.366, 10.557]]}}, "run_times": ["a learned potential's quench at 7 K/ps in LAMMPS, 4 melts to a run, 4 runs (399 to 402 atoms): 3,106 to 3,152 s each on 4 vCPUs (AMD EPYC).", "a learned potential's quench of 6 small cells in LAMMPS (80 atoms): 171 s on 4 vCPUs (AMD EPYC).", "r²SCAN relaxation, 6 runs (80 to 82 atoms): 47 to 79 s each on 16 vCPUs (AMD EPYC, Intel Xeon).", "r²SCAN single point, 6 runs (80 to 82 atoms): 11 to 24 s each on 16 vCPUs (Intel Xeon).", "HSE06 single point, 6 runs (80 to 82 atoms): 19 to 65 s each on 16 vCPUs (AMD EPYC, Intel Xeon)."]}